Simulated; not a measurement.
{"property": "wetting of a surface by a metal: the energies of its first pseudomorphic layers", "metal": "Zn", "substrate": "Ir(100)", "series": ["Whole layers on Ir(100), by the metal", "Whole layers of Zn, by the substrate"], "slab": "The slab was cut from the bulk crystal, and its lowest 2 atoms are held. Its cell has 9 atoms.", "method": "Plane-wave PAW DFT, with a dipole correction, a 18×18 k-mesh shifted off Γ and 0.15 eV of Gaussian smearing, from which the energies are extrapolated to none. r²SCAN+rVV10 (cutoff 570 eV) chose the structures. PBEsol (420 eV), rev-vdW-DF2 (420 eV) and RPBE (420 eV) relaxed those again wherever they give a value, with no wider search. Each of these has its own lattice constant. In the DFT code each final energy had a search for lower electronic states with collinear spins, which doesn't try every magnetic order. There is no spin–orbit, zero-point or thermal term, and no vibrations were calculated. The free atom is in each method's lowest state, which needn't be the real atom's.", "search": "Each layer has one atom in the face's smallest cell. It was relaxed from each deep hollow of the best stack so far. Each method then relaxed the best again from a shifted start with no symmetry, while the other places may be saddles. The buried layer began as the first, with its atom and the substrate's top one swapped. The face's smallest cell allows nothing with a longer period, such as a slightly denser or looser layer, a dislocation, a ripple, or an alloy or antiferromagnetic order within a layer, any of which could lie lower. The clean face is unreconstructed too, which favours wetting where the real one reconstructs.", "definitions": "A layer's energy is the best stack's with it less the best without it, for each atom, over the unstrained bulk metal. If the first is negative, a whole layer is lower than large islands on this bare surface, so the metal wets it in equilibrium. If it's positive, this pseudomorphic layer alone doesn't wet.", "known_errors": "This method missed our own mark against measurements. In r²SCAN+rVV10 the first layer's sign gave the observed growth in 29 of 35 pairs, and wrongly said 'wets' in 1 and 'does not wet' in 5, while guessing that metals alone are wetted gets 29. Most of the latter misses are cobalt's. Real growth needn't be in equilibrium, and no nitride or carbide was among those pairs. On twelve of their own faces, metals' layers, which should be zero, were within 0.04 eV of it (about 1% of their cohesive energies). The smallest cell can hold a layer that isn't stable. Growing a stack layer by layer can miss a lower one. ", "layers'_energies_over_the_bulk_metal_eV": {"layer 1": {"r²SCAN+rVV10": -1.18, "PBEsol": -1.1, "rev-vdW-DF2": -1.08, "RPBE": -0.99}, "layer 2": {"r²SCAN+rVV10": 0.05, "PBEsol": 0.05, "rev-vdW-DF2": 0.01, "RPBE": 0.01}, "layer 3": {"r²SCAN+rVV10": 0.03, "PBEsol": 0.02, "rev-vdW-DF2": 0.02, "RPBE": 0.01}}, "agreement_on_the_sign": {"layer 1": "all 4 methods agree", "layer 2": "too close to tell, as a value is within 0.04 eV of zero", "layer 3": "too close to tell, as a value is within 0.04 eV of zero"}, "first_layer's_change_of_the_surface_energy_J_per_m2": {"r²SCAN+rVV10": -2.57, "PBEsol": -2.4, "rev-vdW-DF2": -2.32, "RPBE": -2.09}, "first_layer's_binding_against_free_atoms_eV": {"r²SCAN+rVV10": 2.86, "PBEsol": 2.68, "rev-vdW-DF2": 2.18, "RPBE": 1.73}, "first_layer_buried_under_the_substrate's_top_layer_over_lying_on_it_eV": {"r²SCAN+rVV10": 1.06, "PBEsol": 1.11, "rev-vdW-DF2": 1.05, "RPBE": 0.96}, "free_atom's_unpaired_electrons": {"r²SCAN+rVV10": 0.0, "PBEsol": 0.0, "rev-vdW-DF2": 0.0, "RPBE": 0.0}, "bulk_metal_cohesive_energy_eV": {"r²SCAN+rVV10": 1.69, "PBEsol": 1.58, "rev-vdW-DF2": 1.1, "RPBE": 0.74}, "in_r²SCAN+rVV10": {"surface_cell_ang": [[2.711, 0.0], [0.0, 2.711]], "bulk_metal": "hcp, with a = 2.595 Å and c = 4.881 Å", "principal_strains_of_the_layers_percent": {"against fcc (100) at the same volume per atom": [-0.3, -0.3]}, "clean_slab": {"work_function_eV": 5.73}, "with 1 layer": {"neighbours_beneath_from_the_first_layer_up": ["4 Ir at 2.62 Å, and straight above Ir at a depth of 3.67 Å"], "bader_charges_from_the_first_layer_up_e": [0.3], "Hirshfeld_moments_from_the_first_layer_up_muB": [0.0], "work_function_eV": 4.2, "atoms_ang": ["Ir 0.000 0.000 2.000", "Ir 1.356 1.356 3.917", "Ir 0.000 0.000 5.831", "Ir 1.356 1.356 7.761", "Ir 0.000 0.000 9.670", "Ir 1.356 1.356 11.584", "Ir 0.000 0.000 13.516", "Ir 1.356 1.356 15.425", "Ir 0.000 0.000 17.311", "Zn 1.356 1.356 19.092"]}, "with 2 layers": {"neighbours_beneath_from_the_first_layer_up": ["4 Ir at 2.65 Å, and straight above Ir at a depth of 3.71 Å", "4 Zn at 2.76 Å, and straight above Ir at a depth of 3.81 Å"], "bader_charges_from_the_first_layer_up_e": [0.32, -0.02], "Hirshfeld_moments_from_the_first_layer_up_muB": [0.0, 0.0], "work_function_eV": 4.49, "atoms_ang": ["Ir 0.000 0.000 2.000", "Ir 1.356 1.356 3.917", "Ir 0.000 0.000 5.830", "Ir 1.355 1.355 7.760", "Ir -0.001 -0.001 9.670", "Ir 1.354 1.354 11.583", "Ir -0.002 -0.002 13.512", "Ir 1.353 1.353 15.426", "Ir -0.002 -0.002 17.306", "Zn 1.353 1.353 19.133", "Zn 2.709 2.709 21.113"]}, "with 3 layers": {"neighbours_beneath_from_the_first_layer_up": ["4 Ir at 2.66 Å, and straight above Ir at a depth of 3.72 Å", "4 Zn at 2.73 Å, and straight above Ir at a depth of 3.79 Å", "4 Zn at 2.73 Å, and straight above Zn at a depth of 3.89 Å"], "bader_charges_from_the_first_layer_up_e": [0.3, -0.01, 0.0], "Hirshfeld_moments_from_the_first_layer_up_muB": [0.0, 0.0, 0.0], "work_function_eV": 4.6, "atoms_ang": ["Ir 0.000 0.000 2.000", "Ir 1.356 1.356 3.917", "Ir -0.001 -0.001 5.829", "Ir 1.354 1.354 7.759", "Ir -0.002 -0.002 9.668", "Ir 1.353 1.353 11.580", "Ir -0.003 -0.003 13.507", "Ir 1.352 1.352 15.422", "Ir -0.003 -0.003 17.298", "Zn 1.352 1.352 19.142", "Zn 2.709 2.709 21.084", "Zn 4.065 4.065 23.031"]}, "with the buried layer": {"top_atoms_ang": ["Ir 0.000 0.000 13.517", "Ir 1.356 1.356 15.378", "Zn 0.000 0.000 17.305", "Ir 1.356 1.356 19.149"]}}, "run_times": ["r²SCAN+rVV10 relaxation of a bulk metal in the DFT code, 2 runs (1 to 2 atoms): 12 to 16 s each on 8 vCPUs (AMD EPYC).", "r²SCAN+rVV10 relaxation of a clean slab (9 atoms): 123 s on 16 vCPUs (AMD EPYC).", "r²SCAN+rVV10 relaxation of whole layers, with the search for lower states, in the DFT code, 6 runs (10 to 12 atoms): 195 to 585 s each on 8 vCPUs (AMD EPYC).", "r²SCAN+rVV10 relaxation of whole layers from a shifted start, with no symmetry, in the DFT code, 8 runs (10 to 12 atoms): 96 to 283 s each on 8 vCPUs (AMD EPYC).", "PBEsol relaxation of a bulk metal in the DFT code, 2 runs (1 to 2 atoms): 8 s each on 8 vCPUs (AMD EPYC).", "PBEsol relaxation of a clean slab (9 atoms): 9 s on 16 vCPUs (AMD EPYC).", "PBEsol relaxation of whole layers, with the search for lower states, in the DFT code, 4 runs (10 to 12 atoms): 72 to 108 s each on 8 vCPUs (AMD EPYC).", "PBEsol relaxation of whole layers from a shifted start, with no symmetry, in the DFT code, 4 runs (10 to 12 atoms): 50 to 101 s each on 8 vCPUs (AMD EPYC).", "rev-vdW-DF2 relaxation of a bulk metal in the DFT code, 2 runs (1 to 2 atoms): 7 to 12 s each on 8 vCPUs (AMD EPYC).", "rev-vdW-DF2 relaxation of a clean slab (9 atoms): 11 s on 16 vCPUs (AMD EPYC).", "rev-vdW-DF2 relaxation of whole layers, with the search for lower states, in the DFT code, 4 runs (10 to 12 atoms): 69 to 127 s each on 8 vCPUs (AMD EPYC).", "rev-vdW-DF2 relaxation of whole layers from a shifted start, with no symmetry, in the DFT code, 4 runs (10 to 12 atoms): 62 to 76 s each on 8 vCPUs (AMD EPYC).", "RPBE relaxation of a bulk metal in the DFT code, 2 runs (1 to 2 atoms): 8 to 9 s each on 8 vCPUs (AMD EPYC).", "RPBE relaxation of a clean slab (9 atoms): 9 s on 16 vCPUs (AMD EPYC).", "RPBE relaxation of whole layers, with the search for lower states, in the DFT code, 4 runs (10 to 12 atoms): 82 to 158 s each on 8 vCPUs (AMD EPYC).", "RPBE relaxation of whole layers from a shifted start, with no symmetry, in the DFT code, 4 runs (10 to 12 atoms): 63 to 82 s each on 8 vCPUs (AMD EPYC).", "r²SCAN+rVV10 single point of a clean slab, with the search for lower states, in the DFT code (9 atoms): 98 s on 16 vCPUs (AMD EPYC).", "r²SCAN+rVV10 states of a free atom in the DFT code (1 atoms): 24 s on 8 vCPUs (AMD EPYC).", "PBEsol single point of a clean slab, with the search for lower states, in the DFT code (9 atoms): 37 s on 16 vCPUs (AMD EPYC).", "PBEsol states of a free atom in the DFT code (1 atoms): 11 s on 8 vCPUs (AMD EPYC).", "rev-vdW-DF2 single point of a clean slab, with the search for lower states, in the DFT code (9 atoms): 44 s on 16 vCPUs (AMD EPYC).", "rev-vdW-DF2 states of a free atom in the DFT code (1 atoms): 14 s on 8 vCPUs (AMD EPYC).", "RPBE single point of a clean slab, with the search for lower states, in the DFT code (9 atoms): 42 s on 16 vCPUs (AMD EPYC).", "RPBE states of a free atom in the DFT code (1 atoms): 7 s on 8 vCPUs (AMD EPYC)."]}